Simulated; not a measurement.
{"formula": "RbAtF", "space_group": "I4/mmm", "property": "orbital make-up of the electronic states", "method": {"name": "r²SCAN+rVV10, with Löwdin's projections of the states", "program": "our DFT code", "known_error": "In our tests on 61 crystals, our DFT code and VASP agreed within 0.05 eV on a centre and 1 point on a share nine times in ten, but another choice of orbitals often changes a share by 10 to 60% of itself, and typically moves a centre by 0.1 eV, or by 0.3 for an early metal's d and 0.7 for a metal's p."}, "notes": ["Our DFT code projects the states on free atoms' orbitals, made orthogonal by Löwdin's method, and our own script averages over energy, so counts and shares are approximate.", "A shell's centre is the mean energy of the middle 80% of its filled states, over all its element's atoms, and its marks are the means around their 10% and 90% points. Its count includes its share of the bonds, so a formally empty shell has one too.", "What a shell has below the lowest energy that is counted, as in the 2s bands of N, O and F, is left out, so its count can be short.", "Energies are from the valence-band top, and states are counted down to −12 eV, or −17 for Rb 4p. A shell may have gaps between its marks, so its centre is a mean and needn't be a level. Weight in a distant band can pull a mark far out, and the centre too.", "The shares of the highest filled and the lowest empty state are means over any states that are degenerate with them. Those within 0.3 eV can differ, since a flatter band nearby can outweigh that state.", "The rest of the states lies in shells that aren't named, such as most elements' outer s, or in no orbital, as between the atoms. Most metals' empty p shells aren't projected on, so their neighbours' counts and shares take in part of that weight.", "These states are calculated without spin–orbit coupling, which would split At 6p and Rb 4p, and could mix or swap the make-up of the band edges.", "The remaining notes are on the crystal's structure and ground state.", "Nearly all the compounds of At from which the hull is built are copies of like elements' compounds, so a missing competing phase is likelier than usual.", "Spin–orbit coupling, left out unless a result names it, is strong in At. In our r²SCAN tests it raised four astatides' formation energies by 0.2 eV per At atom, lowered KAtF₄'s by as much, and narrowed the astatides' gaps by up to 0.9 eV.", "The ground state's two gaps alone don't show whether spin–orbit coupling has inverted the bands.", "With spin–orbit coupling a gap in r²SCAN+rVV10 is usually too narrow, unless the bands are inverted, so it needn't be nearer the real one than the gap without."], "caution": "The crystal's structure or ground state is in some doubt; see the notes after the results.", "structure": {"cell": {"a": 4.174, "c": 21.387}, "sites": [["Rb", "4e", 0, 0, 0.1814], ["At", "4e", 0, 0, 0.4318], ["F", "4e", 0, 0, 0.3078]], "relaxed_in": "r²SCAN+rVV10", "starting_structure": "a guess, made by putting other elements into another crystal's structure, with its cell estimated from like compounds, by learned potentials and a fit to DFT's volumes"}, "values": {"filled_shells": {"Rb 4p": {"electrons_per_atom": 6.0, "centre_eV": -10.56, "lower_mark_eV": -10.7, "upper_mark_eV": -10.4}, "At 6p": {"electrons_per_atom": 4.9, "centre_eV": -2.22, "lower_mark_eV": -4.5, "upper_mark_eV": -0.6}, "F 2p": {"electrons_per_atom": 5.8, "centre_eV": -3.66, "lower_mark_eV": -4.4, "upper_mark_eV": -2.7}}, "shares_within_0.3_eV_of_the_valence_band_top_percent": {"At 6p": 98, "F 2p": 1, "the rest": 1}, "shares_within_0.3_eV_of_the_conduction_band_bottom_percent": {"At 6p": 71, "F 2p": 7, "the rest": 22}, "shares_of_the_highest_filled_state_percent": {"At 6p": 98, "F 2p": 2}, "shares_of_the_lowest_empty_state_percent": {"At 6p": 65, "F 2p": 5, "the rest": 30}}, "ground_state": {"method": "r²SCAN+rVV10", "program": "our DFT code", "energy_above_hull_meV_per_atom": 52, "magnetic_order": "none"}, "notes_on_the_results": {"notes": ["The highest energy at which Rb 4p holds most of the states is −10.36 eV, and the next band begins 5.20 eV above that.", "The remaining notes are on the crystal's structure and ground state.", "At its size, the gap in r²SCAN+rVV10 is typically 20 to 40% too narrow, by our tests, and can be under half the real one."]}, "run_times": {"this_property": ["Our DFT code, r²SCAN+rVV10 single point with density of states (6 atoms, 6×6×6 k-mesh, 14×14×14 k-mesh for the density of states): 9 s on 16 vCPUs (AMD EPYC)."]}}